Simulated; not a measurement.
{"material": "Pmn2₁ Cu₃AsS₄(110) on P4/nmm BaHBr(001)", "family": "junctions of semiconductors and insulators", "design": {"substrate": "BaHBr", "film": "Cu3AsS4", "fit": 1}, "method": "One abrupt interface between two stoichiometric slabs in vacuum, at 0 K, with the film strained to the substrate. Indices are on the axes of each space group's standard setting. Each crystal was relaxed beforehand in r²SCAN+rVV10 in VASP. The learned potential PET-MAD ranked its faces and endings, and with D3 chose the arrangement, and but for magnetic metals and some other magnets set the film's thinning and inner displacements and each slab's far face, which DFT holds as they are. r²SCAN+rVV10 in our DFT code (PAW, 480 eV, dipole correction) relaxed up to 6 Å on each side of the interface, and the same atoms of each slab alone, for up to three pairs of endings. The values are those of the pair with the highest work of separation less the cost of its two cuts, which is the potential's less what the bare slabs gain in DFT. Band edges are those of the unstrained bulk crystals in HSE06, plus any spin–orbit shift from r²SCAN in VASP, lined up by the atoms' potentials in each slab's middle, and followed to the interface along any field there.", "check_against_measurements": {"summary": "The valence offsets were compared with published measurements on 103 pairs, whatever face was measured, and the conduction offsets on 40, many of them derived from measured gaps. They were 0.91 and 0.93 eV off (root mean square). Half of the valence offsets were within 0.38 eV, but 19 missed by over 1 eV, and the worst by 3.9 eV. Sorted afterwards, those with a face that is said to be made neutral by a partly filled plane, or with a warning of a field, did no better than predicting no change, and those with a gap of over 6 eV were about 1.2 eV off. The work and the dipole are unchecked. About a fifth of the library was added after this comparison: most of its magnets, ordered alloys and semimetals, every crystal of over 24 atoms, and those with Pr, Nd or a noble gas.", "properties": {"valence offset": {"bar": "missed, with a mean error in a change of 0.92 eV, against a bar of 0.35 and 1.76 for predicting no change", "least_change_taken_as_resolved": "0.95 eV"}, "conduction offset": {"bar": "missed, with a mean error in a change of 0.70 eV, against a bar of 0.35 and 1.42 for predicting no change", "least_change_taken_as_resolved": "0.95 eV"}}}, "warnings": ["Nothing tests how far the two crystals would react in time, or whether this interface could be grown. Other faces, endings or oxygen contents can give very different values."], "substrate": {"formula": "BaHBr", "space_group": "P4/nmm", "lattice_lengths_A": [4.518, 4.518, 7.338], "face": "(001)", "cells_in_the_ending": 1, "outer_planes_before_relaxing": "Br, Ba at 1.1 Å, H₂ at 2.5 Å", "on_the_relaxed_bare_face": "each element's outermost atom lies at a depth of 0.0 Å for Br, 1.2 Å for Ba and 2.6 Å for H", "hse06_gap_eV": 4.08, "r2scan_rvv10_gap_without_spin_orbit_coupling_eV": 3.44, "spin_orbit_coupling_included": true, "bare_ionisation_energy_eV": 6.38, "bare_electron_affinity_eV": 2.3}, "film": {"formula": "Cu3AsS4", "space_group": "Pmn2_1", "lattice_lengths_A": [7.335, 6.383, 6.107], "face": "(110)", "cells_in_the_ending": 1, "outer_planes_before_relaxing": "CuS, CuS at 0.4 Å, CuS at 1.2 Å, AsS at 1.6 Å", "on_the_relaxed_bare_face": "each element's outermost atom lies at a depth of 0.0 Å for S, 0.6 Å for Cu and 1.6 Å for As", "note": "The lattice lengths are the unstrained crystal's, and the bare levels the strained film's.", "hse06_gap_eV": 0.97, "r2scan_rvv10_gap_without_spin_orbit_coupling_eV": 0.2, "spin_orbit_coupling_included": true, "bare_ionisation_energy_eV": 5.49, "bare_electron_affinity_eV": 4.52}, "fit": "2 cells of Cu₃AsS₄(110) on 6 of BaHBr(001), with [001] along [110], in 122.5 Å² and 268 atoms; the film is strained by +4.6% and −1.4% in the plane and −0.8% along its normal", "values": {"valence_offset_eV": 0.94, "conduction_offset_eV": -2.17, "work_of_separation_J_per_m2": 0.2, "shortest_distance_across_A": 2.68, "interface_dipole_eV": 0.05, "alignment": "straddling (type I), with the lower conduction edge in Cu₃AsS₄ and the higher valence edge in Cu₃AsS₄"}, "standard_errors": {}, "definitions": {"valence_offset_eV": "The film's valence edge less the substrate's.", "conduction_offset_eV": "The film's conduction edge less the substrate's.", "work_of_separation_J_per_m2": "The energy to part the interface into two relaxed slabs, with the film still strained.", "shortest_distance_across_A": "The shortest distance between an atom of the substrate and one of the film.", "interface_dipole_eV": "How far joining raises the film's levels against the substrate's, from where a common vacuum level puts them."}, "search": ["the learned potential PET-MAD, with D3's dispersion, relaxed 32 placings, and has a work of separation of 0.29 J/m² for this one", "BaHBr ends, before relaxing and in one cell of its face, in Br, Ba at 1.1 Å, H₂ at 2.5 Å", "Cu₃AsS₄ ends, before relaxing and in one cell of its face, in CuS, CuS at 0.4 Å, CuS at 1.2 Å, AsS at 1.6 Å"], "other_endings": [], "bonding": "shortest distance across 2.68 Å (Cu–Br, the film's atom first); contacts within 1.17 times their covalent radii and 0.7 Å of both atoms' shortest: Cu–Br 0.8 per nm² at 2.68 Å, S–Ba 1.6 per nm² at 3.57–3.63 Å", "structure": {"cell_A": [[4.518, 4.518, 0.0], [-13.553, 13.553, 0.0], [0.0, 0.0, 60.48]], "symbols": "Br Ba H H Ba Br Br Ba H H Ba Br Br Ba H H Ba Br Br Ba H H Ba Br Br Ba H H Ba Br Br Ba H H Ba Br Br Ba H H Ba Br Br Ba H H Ba Br Br Ba H H Ba Br Br Ba H H Ba Br Br Ba H H Ba Br Br Ba H H Ba Br Br Ba H H Ba Br Br Ba H H Ba Br Br Ba H H Ba Br Br Ba H H Ba Br Br Ba H H Ba Br Br Ba H H Ba Br Cu S S Cu Cu S As S S As S Cu Cu S S Cu Cu S S Cu Cu S As S S As S Cu Cu S S Cu Cu S S Cu Cu S As S S As S Cu Cu S S Cu Cu S S Cu Cu S As S S As S Cu Cu S S Cu Cu S S Cu Cu S As S S As S Cu Cu S S Cu Cu S S Cu Cu S As S S As S Cu Cu S S Cu Cu S S Cu Cu S As S S As S Cu Cu S S Cu Cu S S Cu Cu S As S S As S Cu Cu S S Cu Cu S S Cu Cu S As S S As S Cu Cu S S Cu Cu S S Cu Cu S As S S As S Cu Cu S S Cu", "substrate_atoms": 108, "positions_from_the_learned_potential_A": [[-6.78, 9.04, 7.82], [-9.04, 11.3, 8.99], [-4.52, 13.55, 10.4], [-6.78, 11.29, 10.4], [-6.78, 9.04, 11.82], [-9.04, 11.29, 12.91], [-6.78, 9.04, 15.2], [-9.04, 11.29, 16.29], [-9.04, 9.04, 17.72], [-6.78, 11.29, 17.72], [-6.78, 9.04, 19.15], [-9.04, 11.29, 20.24], [-6.78, 9.04, 22.53], [-8.99, 11.34, 23.69], [-8.97, 9.14, 25.06], [-6.72, 11.38, 25.06], [-6.66, 9.16, 26.51], [-8.92, 11.48, 27.44], [-6.78, 13.56, 7.82], [-9.04, 15.81, 8.99], [-9.04, 13.55, 10.4], [-6.78, 15.81, 10.4], [-6.78, 13.56, 11.82], [-9.04, 15.81, 12.91], [-6.78, 13.55, 15.2], [-9.04, 15.81, 16.29], [-9.04, 13.55, 17.72], [-11.29, 11.29, 17.72], [-6.78, 13.55, 19.15], [-9.04, 15.81, 20.24], [-6.78, 13.55, 22.53], [-9.03, 15.82, 23.67], [-8.99, 13.6, 25.06], [-11.26, 11.33, 25.06], [-6.68, 13.67, 26.55], [-8.98, 15.86, 27.52], [-2.26, 4.52, 7.82], [-4.52, 6.78, 8.99], [0.0, 9.04, 10.4], [-2.26, 6.78, 10.4], [-2.26, 4.52, 11.82], [-4.52, 6.78, 12.91], [-2.26, 4.52, 15.2], [-4.52, 6.78, 16.29], [-4.52, 4.52, 17.72], [-2.26, 6.78, 17.72], [-2.26, 4.52, 19.15], [-4.52, 6.78, 20.24], [-2.26, 4.52, 22.53], [-4.52, 6.77, 23.68], [-0.04, 8.99, 25.06], [-2.32, 6.73, 25.05], [-2.37, 4.42, 26.54], [-4.57, 6.73, 27.49], [-2.26, 9.04, 7.82], [-4.52, 11.3, 8.99], [-4.52, 9.04, 10.4], [-2.26, 11.29, 10.4], [-2.26, 9.04, 11.82], [-4.52, 11.29, 12.91], [-2.26, 9.04, 15.2], [-4.52, 11.29, 16.29], [-4.52, 9.04, 17.72], [-6.78, 6.78, 17.72], [-2.26, 9.04, 19.15], [-4.52, 11.29, 20.24], [-2.26, 9.04, 22.53], [-4.48, 11.35, 23.69], [-4.48, 9.05, 25.05], [-6.73, 6.78, 25.02], [-2.27, 9.0, 26.5], [-4.3, 11.47, 27.26], [-11.3, 13.56, 7.82], [0.0, 2.26, 8.99], [-9.04, 18.07, 10.4], [2.25, 2.26, 10.4], [-11.3, 13.56, 11.82], [0.0, 2.26, 12.91], [-11.29, 13.55, 15.2], [0.0, 2.26, 16.29], [0.0, 0.0, 17.72], [2.26, 2.26, 17.72], [-11.29, 13.55, 19.15], [0.0, 2.26, 20.24], [-11.29, 13.55, 22.53], [-0.05, 2.22, 23.7], [-9.04, 18.01, 25.01], [-11.31, 15.78, 25.04], [-11.28, 13.58, 26.49], [-0.17, 2.04, 27.29], [2.26, 4.52, 7.82], [0.0, 6.78, 8.99], [0.0, 4.52, 10.4], [2.25, 6.78, 10.4], [2.25, 4.52, 11.82], [0.0, 6.78, 12.91], [2.26, 4.52, 15.2], [0.0, 6.78, 16.29], [0.0, 4.52, 17.72], [-2.26, 2.26, 17.72], [2.26, 4.52, 19.15], [0.0, 6.78, 20.24], [2.26, 4.52, 22.53], [-0.05, 6.73, 23.69], [-0.08, 4.45, 25.05], [2.16, 6.71, 25.05], [2.14, 4.4, 26.52], [-0.2, 6.65, 27.43], [-9.46, 12.43, 52.04], [-6.63, 15.65, 52.66], [-7.31, 11.85, 52.23], [-6.16, 13.67, 51.73], [-5.19, 8.11, 50.83], [-2.24, 11.25, 51.52], [-8.15, 16.04, 51.11], [-9.84, 14.45, 51.22], [-9.01, 9.16, 50.28], [-7.46, 10.85, 50.27], [-5.41, 10.04, 49.82], [-3.71, 11.59, 49.83], [-9.99, 13.25, 49.24], [-7.09, 16.11, 49.1], [-7.89, 12.41, 48.72], [-6.21, 14.02, 48.76], [-5.58, 8.86, 47.85], [-7.19, 7.23, 47.83], [-10.26, 14.78, 47.51], [-8.66, 16.43, 47.47], [-8.0, 11.25, 46.74], [-5.13, 14.16, 46.69], [-4.26, 12.12, 46.3], [-5.89, 10.51, 46.28], [-11.98, 12.08, 45.54], [-10.37, 13.72, 45.52], [-8.34, 12.85, 45.14], [-6.73, 14.49, 45.08], [-6.08, 9.33, 44.34], [-3.21, 12.24, 44.31], [-3.96, 8.51, 43.97], [-2.32, 10.15, 43.97], [-8.5, 11.8, 43.09], [-10.14, 10.15, 43.08], [-6.4, 10.92, 42.74], [-4.8, 12.57, 42.7], [-10.92, 14.17, 41.97], [-8.05, 17.08, 41.92], [-7.18, 15.04, 41.53], [-8.81, 13.43, 41.5], [-8.12, 8.22, 40.77], [-6.52, 9.86, 40.75], [-4.48, 8.99, 40.36], [-2.87, 10.63, 40.31], [-9.0, 12.25, 39.56], [-6.13, 15.16, 39.53], [-6.88, 11.43, 39.19], [-5.24, 13.07, 39.19], [-4.65, 7.94, 38.31], [-6.28, 6.3, 38.31], [-9.32, 13.84, 37.96], [-7.72, 15.49, 37.92], [-7.06, 10.32, 37.19], [-4.19, 13.23, 37.14], [-3.32, 11.18, 36.75], [-4.95, 9.57, 36.73], [-11.04, 11.14, 35.99], [-9.44, 12.78, 35.97], [-7.4, 11.91, 35.59], [-5.79, 13.55, 35.53], [-5.16, 8.38, 34.81], [-2.29, 11.31, 34.74], [-9.81, 14.37, 34.43], [-8.18, 15.99, 34.44], [-7.61, 10.79, 33.53], [-4.69, 13.62, 33.53], [-5.51, 9.92, 33.18], [-3.86, 11.52, 33.03], [-10.03, 13.3, 32.44], [-11.55, 11.59, 32.45], [-6.32, 14.01, 32.03], [-8.0, 12.44, 31.97], [-2.71, 11.65, 31.04], [-5.6, 8.78, 31.23], [-10.29, 14.81, 30.74], [-8.9, 16.39, 31.34], [-8.1, 10.82, 30.47], [-5.4, 14.14, 30.01], [-6.08, 10.27, 29.68], [-4.69, 12.0, 30.06], [-2.69, 5.65, 52.04], [0.14, 8.88, 52.66], [-0.53, 5.07, 52.23], [0.62, 6.9, 51.73], [-11.97, 14.88, 50.83], [-9.02, 18.02, 51.52], [-1.38, 9.27, 51.11], [-3.07, 7.67, 51.22], [-2.23, 2.38, 50.28], [-0.69, 4.07, 50.27], [1.37, 3.27, 49.82], [3.06, 4.81, 49.83], [-3.21, 6.47, 49.24], [-0.31, 9.33, 49.1], [-1.11, 5.63, 48.72], [0.57, 7.24, 48.76], [1.2, 2.09, 47.85], [-0.42, 0.46, 47.83], [-3.48, 8.0, 47.51], [-1.88, 9.65, 47.47], [-1.22, 4.48, 46.74], [1.65, 7.39, 46.69], [2.52, 5.34, 46.3], [0.89, 3.73, 46.28], [-5.2, 5.3, 45.54], [-3.6, 6.94, 45.52], [-1.56, 6.07, 45.14], [0.05, 7.71, 45.08], [0.7, 2.55, 44.34], [3.57, 5.46, 44.31], [-10.74, 15.29, 43.97], [-9.1, 16.93, 43.97], [-1.73, 5.02, 43.09], [-3.36, 3.38, 43.08], [0.37, 4.15, 42.74], [1.98, 5.79, 42.7], [-4.14, 7.4, 41.97], [-1.27, 10.31, 41.92], [-0.4, 8.26, 41.53], [-2.03, 6.65, 41.5], [-1.34, 1.45, 40.77], [0.26, 3.09, 40.75], [-11.26, 15.77, 40.36], [-9.65, 17.41, 40.31], [-2.22, 5.47, 39.56], [0.65, 8.38, 39.53], [-0.11, 4.66, 39.19], [1.53, 6.29, 39.19], [-11.42, 14.72, 38.31], [-13.06, 13.07, 38.31], [-2.55, 7.07, 37.96], [-0.94, 8.71, 37.92], [-0.28, 3.54, 37.19], [2.58, 6.45, 37.14], [3.45, 4.41, 36.75], [1.83, 2.79, 36.73], [-4.26, 4.37, 35.99], [-2.66, 6.01, 35.97], [-0.62, 5.13, 35.59], [0.99, 6.78, 35.53], [1.64, 1.65, 34.78], [0.01, 0.03, 34.76], [-3.03, 7.61, 34.46], [-1.4, 9.23, 34.44], [-0.71, 4.13, 33.5], [-2.33, 2.46, 33.56], [1.39, 3.25, 33.19], [3.04, 4.89, 33.04], [-3.18, 6.6, 32.45], [-4.75, 4.93, 32.46], [0.64, 7.44, 32.02], [-1.05, 5.9, 32.02], [-0.23, 0.49, 31.09], [1.34, 2.21, 31.19], [-3.56, 8.02, 30.74], [-2.19, 9.57, 31.45], [-0.98, 4.31, 30.53], [-2.78, 3.17, 30.06], [1.05, 3.92, 29.72], [2.36, 5.58, 30.28]], "relaxed_positions_A": [[-6.78, 9.04, 7.82], [-9.04, 11.3, 8.99], [-4.52, 13.55, 10.4], [-6.78, 11.29, 10.4], [-6.78, 9.04, 11.82], [-9.04, 11.29, 12.91], [-6.78, 9.04, 15.2], [-9.04, 11.29, 16.29], [-9.04, 9.04, 17.72], [-6.78, 11.29, 17.72], [-6.78, 9.04, 19.15], [-9.04, 11.29, 20.24], [-6.78, 9.04, 22.53], [-9.0, 11.34, 23.6], [-8.98, 9.14, 25.04], [-6.71, 11.39, 25.05], [-6.66, 9.13, 26.42], [-8.89, 11.47, 27.58], [-6.78, 13.56, 7.82], [-9.04, 15.81, 8.99], [-9.04, 13.55, 10.4], [-6.78, 15.81, 10.4], [-6.78, 13.56, 11.82], [-9.04, 15.81, 12.91], [-6.78, 13.55, 15.2], [-9.04, 15.81, 16.29], [-9.04, 13.55, 17.72], [-11.29, 11.29, 17.72], [-6.78, 13.55, 19.15], [-9.04, 15.81, 20.24], [-6.78, 13.55, 22.53], [-9.03, 15.81, 23.6], [-9.0, 13.59, 25.05], [-11.24, 11.34, 25.04], [-6.71, 13.67, 26.45], [-8.99, 15.85, 27.6], [-2.26, 4.52, 7.82], [-4.52, 6.78, 8.99], [0.0, 9.04, 10.4], [-2.26, 6.78, 10.4], [-2.26, 4.52, 11.82], [-4.52, 6.78, 12.91], [-2.26, 4.52, 15.2], [-4.52, 6.78, 16.29], [-4.52, 4.52, 17.72], [-2.26, 6.78, 17.72], [-2.26, 4.52, 19.15], [-4.52, 6.78, 20.24], [-2.26, 4.52, 22.53], [-4.52, 6.77, 23.61], [-0.04, 9.0, 25.01], [-2.3, 6.75, 25.01], [-2.34, 4.45, 26.41], [-4.55, 6.74, 27.53], [-2.26, 9.04, 7.82], [-4.52, 11.3, 8.99], [-4.52, 9.04, 10.4], [-2.26, 11.29, 10.4], [-2.26, 9.04, 11.82], [-4.52, 11.29, 12.91], [-2.26, 9.04, 15.2], [-4.52, 11.29, 16.29], [-4.52, 9.04, 17.72], [-6.78, 6.78, 17.72], [-2.26, 9.04, 19.15], [-4.52, 11.29, 20.24], [-2.26, 9.04, 22.53], [-4.48, 11.34, 23.61], [-4.47, 9.08, 25.02], [-6.74, 6.81, 25.01], [-2.24, 9.01, 26.42], [-4.3, 11.5, 27.4], [-11.3, 13.56, 7.82], [0.0, 2.26, 8.99], [-9.04, 18.07, 10.4], [2.25, 2.26, 10.4], [-11.3, 13.56, 11.82], [0.0, 2.26, 12.91], [-11.29, 13.55, 15.2], [0.0, 2.26, 16.29], [0.0, 0.0, 17.72], [2.26, 2.26, 17.72], [-11.29, 13.55, 19.15], [0.0, 2.26, 20.24], [-11.29, 13.55, 22.53], [-0.04, 2.21, 23.63], [-9.05, 18.0, 25.0], [-11.3, 15.76, 25.02], [-11.29, 13.57, 26.45], [-0.18, 2.06, 27.36], [2.26, 4.52, 7.82], [0.0, 6.78, 8.99], [0.0, 4.52, 10.4], [2.25, 6.78, 10.4], [2.25, 4.52, 11.82], [0.0, 6.78, 12.91], [2.26, 4.52, 15.2], [0.0, 6.78, 16.29], [0.0, 4.52, 17.72], [-2.26, 2.26, 17.72], [2.26, 4.52, 19.15], [0.0, 6.78, 20.24], [2.26, 4.52, 22.53], [-0.04, 6.74, 23.61], [-0.07, 4.46, 25.01], [2.17, 6.71, 25.0], [2.17, 4.42, 26.41], [-0.16, 6.64, 27.47], [-9.45, 12.44, 52.13], [-6.62, 15.66, 52.76], [-7.29, 11.85, 52.33], [-6.14, 13.68, 51.82], [-5.18, 8.12, 50.93], [-2.23, 11.25, 51.62], [-8.14, 16.05, 51.2], [-9.83, 14.46, 51.32], [-9.0, 9.16, 50.38], [-7.45, 10.86, 50.37], [-5.4, 10.05, 49.92], [-3.7, 11.59, 49.93], [-9.97, 13.26, 49.33], [-7.07, 16.12, 49.2], [-7.87, 12.42, 48.82], [-6.19, 14.02, 48.86], [-5.56, 8.87, 47.95], [-7.18, 7.24, 47.93], [-10.25, 14.79, 47.61], [-8.64, 16.43, 47.57], [-7.98, 11.26, 46.84], [-5.12, 14.17, 46.79], [-4.25, 12.13, 46.4], [-5.87, 10.51, 46.38], [-11.96, 12.09, 45.64], [-10.36, 13.73, 45.62], [-8.32, 12.85, 45.23], [-6.71, 14.5, 45.18], [-6.06, 9.33, 44.44], [-3.19, 12.24, 44.4], [-3.95, 8.52, 44.06], [-2.31, 10.16, 44.07], [-8.49, 11.8, 43.19], [-10.12, 10.16, 43.18], [-6.39, 10.93, 42.84], [-4.79, 12.58, 42.79], [-10.9, 14.18, 42.06], [-8.04, 17.09, 42.01], [-7.17, 15.05, 41.62], [-8.79, 13.43, 41.6], [-8.11, 8.23, 40.87], [-6.5, 9.87, 40.85], [-4.47, 9.0, 40.46], [-2.86, 10.64, 40.41], [-8.98, 12.25, 39.66], [-6.11, 15.16, 39.63], [-6.87, 11.44, 39.29], [-5.23, 13.08, 39.29], [-4.63, 7.95, 38.41], [-6.27, 6.3, 38.41], [-9.31, 13.85, 38.06], [-7.71, 15.5, 38.02], [-7.05, 10.32, 37.29], [-4.18, 13.23, 37.24], [-3.31, 11.19, 36.85], [-4.94, 9.58, 36.83], [-11.03, 11.15, 36.09], [-9.42, 12.79, 36.07], [-7.39, 11.92, 35.68], [-5.78, 13.56, 35.63], [-5.16, 8.37, 34.9], [-2.29, 11.31, 34.83], [-9.8, 14.35, 34.52], [-8.17, 15.97, 34.53], [-7.64, 10.81, 33.63], [-4.68, 13.62, 33.62], [-5.54, 9.94, 33.3], [-3.87, 11.5, 33.11], [-10.0, 13.27, 32.52], [-11.55, 11.58, 32.54], [-6.29, 14.0, 32.11], [-7.96, 12.42, 32.03], [-2.74, 11.68, 31.13], [-5.63, 8.8, 31.33], [-10.3, 14.81, 30.87], [-8.88, 16.41, 31.4], [-8.14, 10.9, 30.41], [-5.41, 14.13, 30.11], [-6.09, 10.25, 29.76], [-4.67, 11.99, 30.0], [-2.67, 5.66, 52.13], [0.16, 8.88, 52.76], [-0.51, 5.08, 52.33], [0.63, 6.9, 51.82], [-11.96, 14.89, 50.93], [-9.01, 18.03, 51.62], [-1.36, 9.27, 51.2], [-3.05, 7.68, 51.32], [-2.22, 2.39, 50.38], [-0.67, 4.08, 50.37], [1.38, 3.27, 49.92], [3.08, 4.82, 49.93], [-3.2, 6.48, 49.33], [-0.3, 9.34, 49.2], [-1.09, 5.64, 48.82], [0.58, 7.25, 48.86], [1.21, 2.09, 47.95], [-0.4, 0.46, 47.93], [-3.47, 8.01, 47.61], [-1.87, 9.66, 47.57], [-1.21, 4.48, 46.84], [1.66, 7.39, 46.79], [2.53, 5.35, 46.4], [0.9, 3.74, 46.38], [-5.19, 5.31, 45.64], [-3.58, 6.95, 45.62], [-1.55, 6.08, 45.23], [0.06, 7.72, 45.18], [0.71, 2.56, 44.44], [3.58, 5.47, 44.4], [-10.73, 15.3, 44.06], [-9.08, 16.93, 44.07], [-1.71, 5.03, 43.19], [-3.35, 3.38, 43.18], [0.39, 4.15, 42.84], [1.99, 5.8, 42.79], [-4.13, 7.4, 42.06], [-1.26, 10.31, 42.01], [-0.39, 8.27, 41.62], [-2.02, 6.66, 41.6], [-1.33, 1.45, 40.87], [0.27, 3.1, 40.85], [-11.24, 15.77, 40.46], [-9.63, 17.42, 40.41], [-2.21, 5.48, 39.66], [0.66, 8.39, 39.63], [-0.09, 4.66, 39.29], [1.55, 6.3, 39.29], [-11.41, 14.72, 38.41], [-13.04, 13.08, 38.41], [-2.53, 7.07, 38.06], [-0.93, 8.72, 38.02], [-0.27, 3.55, 37.29], [2.6, 6.46, 37.24], [3.47, 4.41, 36.85], [1.84, 2.8, 36.83], [-4.25, 4.37, 36.09], [-2.65, 6.02, 36.07], [-0.61, 5.14, 35.68], [1.0, 6.78, 35.63], [1.64, 1.63, 34.89], [0.02, 0.02, 34.84], [-3.03, 7.6, 34.55], [-1.4, 9.22, 34.55], [-0.73, 4.14, 33.59], [-2.32, 2.46, 33.67], [1.39, 3.26, 33.31], [3.04, 4.87, 33.12], [-3.22, 6.57, 32.54], [-4.78, 4.9, 32.54], [0.66, 7.43, 32.11], [-1.05, 5.91, 32.13], [-0.22, 0.52, 31.18], [1.35, 2.24, 31.29], [-3.61, 8.03, 30.87], [-2.23, 9.59, 31.56], [-0.99, 4.3, 30.66], [-2.79, 3.15, 30.17], [1.03, 3.9, 29.81], [2.34, 5.54, 30.38]], "largest_force_eV_per_A": 0.047}, "run_times": ["structure search with the learned potential PET-MAD and D3 (268 atoms): 505 s on 16 vCPUs (AMD EPYC).", "r²SCAN+rVV10 potentials and edges of a bulk crystal in our DFT code, 2 runs (6 to 16 atoms): 4 to 9 s each on 16 vCPUs (AMD EPYC).", "HSE06 band edges of a bulk crystal in our DFT code, 2 runs (6 to 16 atoms): 5 to 26 s each on 16 vCPUs (AMD EPYC, Intel Xeon).", "r²SCAN+rVV10 relaxation of a slab in our DFT code (268 atoms): 1,250 s on 60 vCPUs (AMD EPYC).", "r²SCAN+rVV10 single point of a slab in our DFT code (268 atoms): 385 s on 60 vCPUs (AMD EPYC).", "r²SCAN+rVV10 relaxation of a slab in our DFT code, 2 runs (108 to 160 atoms): 108 to 691 s each on 16 vCPUs (AMD EPYC, Intel Xeon).", "r²SCAN+rVV10 single point of a slab in our DFT code, 2 runs (108 to 160 atoms): 123 to 229 s each on 16 vCPUs (AMD EPYC)."]}